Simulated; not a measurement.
{"series": "Ta at the Σ11 (113)[1-10] symmetric tilt boundary of fcc metals", "what_changes": "the host", "about": "These values are gathered from the members' own records, and the series may have further members that aren't given here. A pair of members is compared in the methods that have both. The methods disagree on it if two put it in opposite orders, each by more than any stated margin, and it's otherwise too close to tell if one is within that margin. Signs are counted likewise. A percentage is null where the mean size is within the margin. Agreement between methods doesn't show that they're right.", "quantities": [{"quantity": "segregation energy, in eV: the guest's lowest form at the boundary less its lowest in the bulk, so negative where it's bound", "methods_and_checks": ["r²SCAN relaxations, from a learned potential's search, with the other methods as single points on those structures, scaled to their own lattices. They're at 0 K, with one guest in a small periodic cell. In our tests on 14 cases in metals, twice the area moved the lowest segregation energy by 0.04 eV on average (6% of the mean size, and at most 0.20 eV), and the change in the work of separation by 0.05 eV on average (5% of the mean size, and at most 0.39 eV). Harder searches on other potentials found a form over 0.05 eV lower, in the bulk or at the boundary, in none of 40 random cases, and on the faces in 1 of 40. This sort missed its lab check, of segregation energies in metals. Differences between guests' enthalpies in one metal were off by 0.43 eV, or 139% of their measured size. The median of three of our higher-energy boundaries stood for a polycrystal. Ours is the lowest site's energy at 0 K, while a measurement is made hot, and averages over many sites."], "members": [{"member": "Cu", "r²SCAN": -0.29, "PBEsol": -0.3, "RPBE": -0.21}, {"member": "Rh", "r²SCAN": -0.02, "PBEsol": -0.04, "RPBE": -0.02}, {"member": "Ir", "r²SCAN": -0.07, "PBEsol": -0.1, "RPBE": -0.08}], "agreement": {"margin": 0.05, "all methods": {"on_each_member's_sign": {"agree": 2, "disagree": 0, "too_close_to_tell": 1}, "on_each_pair's_order": {"agree": 2, "disagree": 0, "too_close_to_tell": 1}}, "PBEsol against r²SCAN": {"on_each_member's_sign": {"agree": 2, "disagree": 0, "too_close_to_tell": 1}, "on_each_pair's_order": {"agree": 2, "disagree": 0, "too_close_to_tell": 1}, "mean_difference": -0.02, "mean_absolute_difference_as_percent_of_the_mean_size": 15.8, "mean_absolute_difference_in_changes_between_members_as_percent_of_their_mean_size": 7.4}, "RPBE against r²SCAN": {"on_each_member's_sign": {"agree": 2, "disagree": 0, "too_close_to_tell": 1}, "on_each_pair's_order": {"agree": 2, "disagree": 0, "too_close_to_tell": 1}, "mean_difference": 0.0233, "mean_absolute_difference_as_percent_of_the_mean_size": 23.7, "mean_absolute_difference_in_changes_between_members_as_percent_of_their_mean_size": 33.3}}}, {"quantity": "change in the ideal work of separation, in eV for each guest, when the boundary is parted into two free faces, with the guest in its lowest form on or just under either face", "methods_and_checks": ["r²SCAN relaxations, from a learned potential's search, with the other methods as single points on those structures, scaled to their own lattices. They're at 0 K, with one guest in a small periodic cell. In our tests on 14 cases in metals, twice the area moved the lowest segregation energy by 0.04 eV on average (6% of the mean size, and at most 0.20 eV), and the change in the work of separation by 0.05 eV on average (5% of the mean size, and at most 0.39 eV). Harder searches on other potentials found a form over 0.05 eV lower, in the bulk or at the boundary, in none of 40 random cases, and on the faces in 1 of 40. This sort passed its lab check, of the sign of a guest's effect on cohesion in metals. Most of those measurements are loose, and the size of the change is unchecked."], "members": [{"member": "Cu", "r²SCAN": -0.02, "PBEsol": 0.0, "RPBE": -0.06}, {"member": "Rh", "r²SCAN": -0.05, "PBEsol": -0.05, "RPBE": -0.06}, {"member": "Ir", "r²SCAN": 0.04, "PBEsol": 0.06, "RPBE": 0.04}], "agreement": {"margin": 0.05, "all methods": {"on_each_member's_sign": {"agree": 0, "disagree": 0, "too_close_to_tell": 3}, "on_each_pair's_order": {"agree": 2, "disagree": 0, "too_close_to_tell": 1}}, "PBEsol against r²SCAN": {"on_each_member's_sign": {"agree": 0, "disagree": 0, "too_close_to_tell": 3}, "on_each_pair's_order": {"agree": 2, "disagree": 0, "too_close_to_tell": 1}, "mean_difference": 0.0133, "mean_absolute_difference_as_percent_of_the_mean_size": null, "mean_absolute_difference_in_changes_between_members_as_percent_of_their_mean_size": 22.2}, "RPBE against r²SCAN": {"on_each_member's_sign": {"agree": 0, "disagree": 0, "too_close_to_tell": 3}, "on_each_pair's_order": {"agree": 2, "disagree": 0, "too_close_to_tell": 1}, "mean_difference": -0.0167, "mean_absolute_difference_as_percent_of_the_mean_size": null, "mean_absolute_difference_in_changes_between_members_as_percent_of_their_mean_size": 44.4}}}]}